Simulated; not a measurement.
{"formula": "RaCrTeO6", "space_group": "C2", "property": "Bader charges", "method": {"name": "r²SCAN, with Bader's analysis of the density", "program": "our DFT code", "known_error": "In our tests on over 100 crystals, our DFT code's and VASP's mean charges of an element differed by 0.01 e in the median, and by about 0.3 e at most, in perchlorates, where our DFT code's match a calculation with all the electrons."}, "notes": ["Sites are numbered by element in the order of the structure's list, and are given only where an element's atoms differ by 0.05 e or more.", "A Bader charge is not an oxidation state: in a salt it's usually smaller, and in an alloy it also counts how the atoms share the space.", "Our own script averages the atoms' charges, and gives any maximum of the density on a bond between two like atoms of a non-metal or metalloid to those atoms.", "The values leave out spin–orbit coupling.", "The remaining notes are on the crystal's structure and ground state.", "Nearly all the compounds of Ra from which the hull is built are copies of like elements' compounds, so a missing competing phase is likelier than usual.", "r²SCAN can choose the wrong magnetic order, or give one to a crystal that really has none."], "caution": "The crystal's structure or ground state is in some doubt; see the notes after the results.", "structure": {"cell": {"a": 5.231, "b": 8.843, "c": 5.957, "beta": 91.23}, "sites": [["Ra", "2a", 0, 0, 0], ["Cr", "2b", 0, 0.6733, 0.5], ["Te", "2b", 0, 0.3316, 0.5], ["O", "4c", 0.105, 0.4995, 0.6839], ["O", "4c", 0.1962, 0.1942, 0.6844], ["O", "4c", 0.1969, 0.7973, 0.6843]], "relaxed_in": "r²SCAN", "starting_structure": "a guess, made by putting other elements into another crystal's structure, with its cell estimated from like compounds, by learned potentials and a fit to DFT's volumes"}, "values": {"mean_charges_e": {"Ra": 1.75, "Cr": 2.07, "Te": 3.38, "O": -1.2}, "charges_of_unlike_sites_e": {"O1": -1.21, "O2": -1.22, "O3": -1.17}, "mean_basin_volumes_Å3": {"Ra": 29.8, "Cr": 6.9, "Te": 8.8, "O": 15.2}}, "ground_state": {"method": "r²SCAN", "program": "our DFT code", "energy_above_hull_meV_per_atom": 46, "magnetic_order": "antiferromagnetic"}, "notes_on_the_results": {"notes": ["The remaining notes are on the crystal's structure and ground state.", "Without a U, the gap in r²SCAN of a compound with moments on an open d shell can be several times too narrow."]}, "run_times": {"this_property": ["Our DFT code, r²SCAN single point with Bader charges (18 atoms, 150 k-points, spin-polarised): 2.4 min on 16 vCPUs (Intel Xeon)."]}}